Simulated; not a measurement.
{"formula": "Nb13Au3", "space_group": "Pmmm", "property": "orbital make-up of the electronic states", "method": {"name": "r²SCAN, with Löwdin's projections of the states", "program": "our DFT code", "known_error": "In our tests on 61 crystals, our DFT code and VASP agreed within 0.05 eV on a centre and 1 point on a share nine times in ten, but another choice of orbitals often changes a share by 10 to 60% of itself, and typically moves a centre by 0.1 eV, or by 0.3 for an early metal's d and 0.7 for a metal's p."}, "notes": ["Our DFT code projects the states on free atoms' orbitals, made orthogonal by Löwdin's method, and our own script averages over energy, so counts and shares are approximate.", "A shell's centre is the mean energy of the middle 80% of its filled states, over all its element's atoms, and its marks are the means around their 10% and 90% points. Its count includes its share of the bonds, so a formally empty shell has one too.", "Energies are from the Fermi level, and states are counted down to −12 eV, or −17 for Nb 4d. A shell may have gaps between its marks, so its centre is a mean and needn't be a level. Weight in a distant band can pull a mark far out, and the centre too.", "Densities of states are of both spins, and are converged to about 5%, except beside narrow peaks and in dips. Those at the Fermi level are averaged over about 0.1 eV, so beside a steep edge they take in its tail.", "The rest of the states lies in shells that aren't named, such as most elements' outer s, or in no orbital, as between the atoms. Most metals' empty p shells aren't projected on, so their neighbours' counts and shares take in part of that weight.", "These states are calculated without spin–orbit coupling, which would split Au 5d."], "structure": {"cell": {"a": 5.236, "b": 5.236, "c": 10.455}, "sites": [["Nb", "1a", 0, 0, 0], ["Nb", "2k", 0.2454, 0.5, 0], ["Nb", "2l", 0.2502, 0.5, 0.5], ["Nb", "2s", 0.5, 0, 0.127], ["Nb", "2s", 0.5, 0, 0.378], ["Nb", "4u", 0, 0.2475, 0.2495], ["Au", "1c", 0, 0, 0.5], ["Au", "2t", 0.5, 0.5, 0.2504]], "relaxed_in": "r²SCAN", "starting_structure": "a guess, made by putting other elements into another crystal's structure, and relaxing or resizing it with learned potentials"}, "values": {"filled_shells": {"Nb 4d": {"electrons_per_atom": 4.3, "centre_eV": -1.91, "lower_mark_eV": -4.5, "upper_mark_eV": -0.4}, "Au 5d": {"electrons_per_atom": 9.4, "centre_eV": -5.65, "lower_mark_eV": -6.0, "upper_mark_eV": -4.1}}, "states_at_the_fermi_level_per_eV_per_atom": 1.03, "mean_states_per_eV_per_atom_in_ranges_from_the_fermi_level": {"−1.5 to 0 eV": 1.03, "−0.3 to 0 eV": 1.0, "0 to 0.3 eV": 1.19, "0 to 1.5 eV": 0.77}, "shares_at_the_fermi_level_percent": {"Nb 4d": 87, "Au 5d": 5, "the rest": 8}, "states_at_the_fermi_level_per_eV_per_atom_of_its_element": {"Nb 4d": 1.1, "Au 5d": 0.25}}, "ground_state": {"method": "r²SCAN", "program": "our DFT code", "energy_above_hull_meV_per_atom": 0, "magnetic_order": "none"}, "notes_on_the_results": {"notes": ["Within 1.5 eV of the Fermi level the density of states, per eV and atom and averaged over about 0.1 eV, is highest (1.27) at +0.15 eV. Within 1.5 eV of the Fermi level it is lowest (0.53) at +1.20 eV."]}, "run_times": {"this_property": ["Our DFT code, r²SCAN single point with density of states (16 atoms, 196 k-points, 1,183-point k-mesh for the density of states): 1.9 min on 16 vCPUs (Intel Xeon)."]}}